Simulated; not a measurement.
{"series": "Ordered monolayers: R = 1H,1H,2H,2H-perfluorodecyl; bare Ag(111); 3.47 molecules per nm²", "what_changes": "the head", "about": "These values are gathered from the members' own records, and the series may have further members that aren't given here. A pair of members is compared in the methods that have both. The methods disagree on it if two put it in opposite orders, each by more than any stated margin, and it's otherwise too close to tell if one is within that margin. Signs are counted likewise. A percentage is null where the mean size is within the margin. Agreement between methods doesn't show that they're right.", "quantities": [{"quantity": "the energy of the equation, per molecule, in eV", "methods_and_checks": ["Plane-wave PAW DFT in VASP 6.6.1, at 0 K with no vibrations. rev-vdW-DF2 relaxed the structures, and r²SCAN+rVV10, optB88-vdW and BEEF-vdW are single points on those. These calculations missed our marks against measured monolayers, as their changes of work function are off by 69 to 87%, mostly too negative, and their energies are unchecked. A second, harder search of 55 random layers found a packing over 0.1 eV lower for 3 of them, by up to 0.3 eV (16%). It moved their changes of work function, which depend strongly on the packing, by about 0.14 eV (12%) on average, and by up to 1.6 eV."], "members": [{"member": "R–COOH → RCOO* + ½ H₂", "rev-vdW-DF2": -0.91, "r²SCAN+rVV10": -1.33, "optB88-vdW": -1.55, "BEEF-vdW": -1.0}, {"member": "R–C≡CH → RCC* + ½ H₂", "rev-vdW-DF2": -0.74, "r²SCAN+rVV10": -1.14, "optB88-vdW": -1.27, "BEEF-vdW": -0.58}, {"member": "R–NH₂ → RNH₂*", "rev-vdW-DF2": -1.2, "r²SCAN+rVV10": -1.48, "optB88-vdW": -1.73, "BEEF-vdW": -1.18}, {"member": "R–OH → RO* + ½ H₂", "rev-vdW-DF2": -0.37, "r²SCAN+rVV10": -0.75, "optB88-vdW": -0.95, "BEEF-vdW": -0.34}, {"member": "R–PO(OH)₂ → RPO₃* + H₂", "rev-vdW-DF2": -0.54, "r²SCAN+rVV10": -1.02, "optB88-vdW": -1.22, "BEEF-vdW": -0.61}, {"member": "R–PO(OH)₂ → RPO₃H* + ½ H₂", "rev-vdW-DF2": -1.71, "r²SCAN+rVV10": -2.2, "optB88-vdW": -2.36, "BEEF-vdW": -1.58}, {"member": "R–SH → RS* + ½ H₂", "rev-vdW-DF2": -1.37, "r²SCAN+rVV10": -1.73, "optB88-vdW": -1.91, "BEEF-vdW": -1.27}, {"member": "R–SO₃H → RSO₃* + ½ H₂", "rev-vdW-DF2": -1.54, "r²SCAN+rVV10": -2.08, "optB88-vdW": -2.2, "BEEF-vdW": -1.51}], "agreement": {"margin": 0.1, "all methods": {"on_each_member's_sign": {"agree": 8, "disagree": 0}, "on_each_pair's_order": {"agree": 25, "disagree": 0, "too_close_to_tell": 3}}, "r²SCAN+rVV10 against rev-vdW-DF2": {"on_each_member's_sign": {"agree": 8, "disagree": 0}, "on_each_pair's_order": {"agree": 28, "disagree": 0}, "mean_difference": -0.419, "mean_absolute_difference_as_percent_of_the_mean_size": 40.0, "mean_absolute_difference_in_changes_between_members_as_percent_of_their_mean_size": 16.8}, "optB88-vdW against rev-vdW-DF2": {"on_each_member's_sign": {"agree": 8, "disagree": 0}, "on_each_pair's_order": {"agree": 27, "disagree": 0, "too_close_to_tell": 1}, "mean_difference": -0.601, "mean_absolute_difference_as_percent_of_the_mean_size": 57.4, "mean_absolute_difference_in_changes_between_members_as_percent_of_their_mean_size": 12.6}, "BEEF-vdW against rev-vdW-DF2": {"on_each_member's_sign": {"agree": 8, "disagree": 0}, "on_each_pair's_order": {"agree": 25, "disagree": 0, "too_close_to_tell": 3}, "mean_difference": 0.0388, "mean_absolute_difference_as_percent_of_the_mean_size": 7.5, "mean_absolute_difference_in_changes_between_members_as_percent_of_their_mean_size": 18.1}}}, {"quantity": "the change of work function, in eV", "methods_and_checks": ["Plane-wave PAW DFT in VASP 6.6.1, at 0 K with no vibrations. rev-vdW-DF2 relaxed the structures, and r²SCAN+rVV10, optB88-vdW and BEEF-vdW are single points on those. These calculations missed our marks against measured monolayers, as their changes of work function are off by 69 to 87%, mostly too negative, and their energies are unchecked. A second, harder search of 55 random layers found a packing over 0.1 eV lower for 3 of them, by up to 0.3 eV (16%). It moved their changes of work function, which depend strongly on the packing, by about 0.14 eV (12%) on average, and by up to 1.6 eV."], "members": [{"member": "R–COOH → RCOO* + ½ H₂", "rev-vdW-DF2": 1.5, "r²SCAN+rVV10": 1.56, "optB88-vdW": 1.54, "BEEF-vdW": 1.72}, {"member": "R–C≡CH → RCC* + ½ H₂", "rev-vdW-DF2": 0.41, "r²SCAN+rVV10": 0.43, "optB88-vdW": 0.44, "BEEF-vdW": 0.57}, {"member": "R–NH₂ → RNH₂*", "rev-vdW-DF2": -1.19, "r²SCAN+rVV10": -1.18, "optB88-vdW": -1.19, "BEEF-vdW": -1.05}, {"member": "R–OH → RO* + ½ H₂", "rev-vdW-DF2": 1.25, "r²SCAN+rVV10": 1.34, "optB88-vdW": 1.29, "BEEF-vdW": 1.45}, {"member": "R–PO(OH)₂ → RPO₃* + H₂", "rev-vdW-DF2": 2.12, "r²SCAN+rVV10": 2.29, "optB88-vdW": 2.18, "BEEF-vdW": 2.43}, {"member": "R–PO(OH)₂ → RPO₃H* + ½ H₂", "rev-vdW-DF2": 1.18, "r²SCAN+rVV10": 1.25, "optB88-vdW": 1.22, "BEEF-vdW": 1.42}, {"member": "R–SH → RS* + ½ H₂", "rev-vdW-DF2": 1.02, "r²SCAN+rVV10": 1.11, "optB88-vdW": 1.06, "BEEF-vdW": 1.23}, {"member": "R–SO₃H → RSO₃* + ½ H₂", "rev-vdW-DF2": 0.95, "r²SCAN+rVV10": 1.01, "optB88-vdW": 0.99, "BEEF-vdW": 1.2}], "agreement": {"margin": 0.3, "all methods": {"on_each_member's_sign": {"agree": 8, "disagree": 0}, "on_each_pair's_order": {"agree": 20, "disagree": 0, "too_close_to_tell": 8}}, "r²SCAN+rVV10 against rev-vdW-DF2": {"on_each_member's_sign": {"agree": 8, "disagree": 0}, "on_each_pair's_order": {"agree": 21, "disagree": 0, "too_close_to_tell": 7}, "mean_difference": 0.0713, "mean_absolute_difference_as_percent_of_the_mean_size": 5.9, "mean_absolute_difference_in_changes_between_members_as_percent_of_their_mean_size": 5.3}, "optB88-vdW against rev-vdW-DF2": {"on_each_member's_sign": {"agree": 8, "disagree": 0}, "on_each_pair's_order": {"agree": 21, "disagree": 0, "too_close_to_tell": 7}, "mean_difference": 0.0363, "mean_absolute_difference_as_percent_of_the_mean_size": 3.0, "mean_absolute_difference_in_changes_between_members_as_percent_of_their_mean_size": 1.6}, "BEEF-vdW against rev-vdW-DF2": {"on_each_member's_sign": {"agree": 8, "disagree": 0}, "on_each_pair's_order": {"agree": 20, "disagree": 0, "too_close_to_tell": 8}, "mean_difference": 0.216, "mean_absolute_difference_as_percent_of_the_mean_size": 18.0, "mean_absolute_difference_in_changes_between_members_as_percent_of_their_mean_size": 6.0}}}]}